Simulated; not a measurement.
{"series": "Clusters of 2 atoms on Ge(100)-(2×1), with one H on each dimer atom", "what_changes": "the metal", "about": "These values are gathered from the members' own records, and the series may have further members that aren't given here. A pair of members is compared in the methods that have both. The methods disagree on it if two put it in opposite orders, each by more than any stated margin, and it's otherwise too close to tell if one is within that margin. Signs are counted likewise. A percentage is null where the mean size is within the margin. Agreement between methods doesn't show that they're right.", "quantities": [{"quantity": "binding per atom, against lone adatoms, in eV", "methods_and_checks": ["Slab DFT in our DFT code, on the lowest flat and heaped clusters that a search with learned potentials and DFT found. Each semilocal method relaxed those, and any hybrid's or VASP's values are single points. A positive binding is a gain. One that breaks or much stretches a bond of the slab counts as reacted, and is used only where no other was found, or where most clusters react. A cluster is heaped if an atom sits on top of others, or stands over 1.2 Å above one and clearly further from the slab, so an upright one counts. Any other is called flat, and can be tilted, puckered or even three-dimensional. Either may be a saddle. This method missed our own marks against measurements. In r²SCAN+rVV10, dimers' binding on metals had a median error of 47% (0.09 eV; always guessing the measured median gives 34%), too strong in 6 of 14, with the right sign in 10 of 11 changes over 0.1 eV. Lone atoms' binding, nearly all on metals, had a median error of 26% (0.53 eV; always guessing the measured median gives 15%), too strong in 21 of 26, with the right sign in 48 of 62 changes over 0.1 eV. Whether the flat cluster of six is the lower gave the observed wetting in 50 of 59 pairs, and wrongly said 'wets' in 9 and 'does not wet' in 0, while guessing that metals alone are wetted gets 50. No nitride, silica or passivated face was among these. The search can miss a form's lowest cluster, and the slab, its mesh or a sheet's cell can be too small. A search of twice the effort from another seed, on 25 random pairs whose surface mostly stays intact, ended over 0.1 eV lower for 8 of 129 structures and as much higher for 1 (by at most 1.2 eV, or 11% of that one's binding against free atoms). It found 6 forms that the first hadn't, and missed 3. With a denser mesh (and a metal one layer thicker) or a wider sheet, the binding per atom of 12 clusters of four against free atoms moved by at most 0.09 eV (2%). Heaped less flat moved by at most 0.11 eV (10% of its mean size), but for one case whose new search missed the lowest heap, by 2.0 eV."], "members": [{"member": "Co", "note": "In r²SCAN+rVV10 the lone adatom has sunk into the surface, while 2 of the 2 atoms of the cluster that the energies use lie over 1.5 Å higher. So its bindings against lone adatoms include the cost of bringing those up, and don't say how atoms bind when they meet on top of the surface. In PBEsol and rev-vdW-DF2 its lone adatom is another, from a wider search. The surface reacts, and a lower structure may well have been missed.", "r²SCAN+rVV10": 0.52, "PBEsol": 0.08, "rev-vdW-DF2": 0.15, "HSE06+D3(BJ)": 0.55}, {"member": "Cu", "note": "In r²SCAN+rVV10 the lone adatom has sunk into the surface, while 2 of the 2 atoms of the cluster that the energies use lie over 1.5 Å higher. So its bindings against lone adatoms include the cost of bringing those up, and don't say how atoms bind when they meet on top of the surface. A reacted structure lies 1.1 eV lower in r²SCAN+rVV10. Its own record lists doubts.", "r²SCAN+rVV10": 0.45, "PBEsol": 0.27, "rev-vdW-DF2": 0.42, "HSE06+D3(BJ)": 0.53}, {"member": "Ir", "note": "The surface reacts, and a lower structure may well have been missed.", "r²SCAN+rVV10": 0.63, "PBEsol": 0.58, "rev-vdW-DF2": 0.37, "HSE06+D3(BJ)": 0.78}, {"member": "Rh", "note": "The cluster that the energies use lies wholly beneath the slab's top layer, so they say nothing of how the metal binds to this surface or wets it. In rev-vdW-DF2 a structure is from another search. The surface reacts, and a lower structure may well have been missed.", "r²SCAN+rVV10": 0.85, "PBEsol": 0.77, "rev-vdW-DF2": 0.88, "HSE06+D3(BJ)": 0.78}, {"member": "Ru", "note": "The surface reacts, and a lower structure may well have been missed.", "r²SCAN+rVV10": 0.34, "PBEsol": 0.25, "rev-vdW-DF2": -0.02, "HSE06+D3(BJ)": 0.25}, {"member": "W", "note": "In r²SCAN+rVV10 the lone adatom has sunk into the surface, while 2 of the 2 atoms of the cluster that the energies use lie over 1.5 Å higher. So its bindings against lone adatoms include the cost of bringing those up, and don't say how atoms bind when they meet on top of the surface. The surface reacts, and a lower structure may well have been missed.", "r²SCAN+rVV10": 0.6, "PBEsol": 0.28, "rev-vdW-DF2": 0.41, "HSE06+D3(BJ)": 0.27}], "agreement": {"margin": 0.04, "all methods": {"on_each_member's_sign": {"agree": 5, "disagree": 0, "too_close_to_tell": 1}, "on_each_pair's_order": {"agree": 6, "disagree": 5, "too_close_to_tell": 4}}, "PBEsol against r²SCAN+rVV10": {"on_each_member's_sign": {"agree": 6, "disagree": 0}, "on_each_pair's_order": {"agree": 9, "disagree": 2, "too_close_to_tell": 4}, "mean_difference": -0.193, "mean_absolute_difference_as_percent_of_the_mean_size": 34.2, "mean_absolute_difference_in_changes_between_members_as_percent_of_their_mean_size": 87.1}, "rev-vdW-DF2 against r²SCAN+rVV10": {"on_each_member's_sign": {"agree": 5, "disagree": 0, "too_close_to_tell": 1}, "on_each_pair's_order": {"agree": 11, "disagree": 2, "too_close_to_tell": 2}, "mean_difference": -0.197, "mean_absolute_difference_as_percent_of_the_mean_size": 36.6, "mean_absolute_difference_in_changes_between_members_as_percent_of_their_mean_size": 96.5}, "HSE06+D3(BJ) against r²SCAN+rVV10": {"on_each_member's_sign": {"agree": 6, "disagree": 0}, "on_each_pair's_order": {"agree": 9, "disagree": 2, "too_close_to_tell": 4}, "mean_difference": -0.0383, "mean_absolute_difference_as_percent_of_the_mean_size": 22.1, "mean_absolute_difference_in_changes_between_members_as_percent_of_their_mean_size": 95.0}}}, {"quantity": "energy per atom over the bulk metal, in eV", "methods_and_checks": ["Slab DFT in our DFT code, on the lowest flat and heaped clusters that a search with learned potentials and DFT found. Each semilocal method relaxed those, and any hybrid's or VASP's values are single points. A positive binding is a gain. One that breaks or much stretches a bond of the slab counts as reacted, and is used only where no other was found, or where most clusters react. A cluster is heaped if an atom sits on top of others, or stands over 1.2 Å above one and clearly further from the slab, so an upright one counts. Any other is called flat, and can be tilted, puckered or even three-dimensional. Either may be a saddle. This method missed our own marks against measurements. In r²SCAN+rVV10, dimers' binding on metals had a median error of 47% (0.09 eV; always guessing the measured median gives 34%), too strong in 6 of 14, with the right sign in 10 of 11 changes over 0.1 eV. Lone atoms' binding, nearly all on metals, had a median error of 26% (0.53 eV; always guessing the measured median gives 15%), too strong in 21 of 26, with the right sign in 48 of 62 changes over 0.1 eV. Whether the flat cluster of six is the lower gave the observed wetting in 50 of 59 pairs, and wrongly said 'wets' in 9 and 'does not wet' in 0, while guessing that metals alone are wetted gets 50. No nitride, silica or passivated face was among these. The search can miss a form's lowest cluster, and the slab, its mesh or a sheet's cell can be too small. A search of twice the effort from another seed, on 25 random pairs whose surface mostly stays intact, ended over 0.1 eV lower for 8 of 129 structures and as much higher for 1 (by at most 1.2 eV, or 11% of that one's binding against free atoms). It found 6 forms that the first hadn't, and missed 3. With a denser mesh (and a metal one layer thicker) or a wider sheet, the binding per atom of 12 clusters of four against free atoms moved by at most 0.09 eV (2%). Heaped less flat moved by at most 0.11 eV (10% of its mean size), but for one case whose new search missed the lowest heap, by 2.0 eV."], "members": [{"member": "Co", "note": "In PBEsol and rev-vdW-DF2 its lone adatom is another, from a wider search. The surface reacts, and a lower structure may well have been missed.", "r²SCAN+rVV10": 1.71, "PBEsol": 1.67, "rev-vdW-DF2": 1.67}, {"member": "Cu", "note": "A reacted structure lies 1.1 eV lower in r²SCAN+rVV10. Its own record lists doubts.", "r²SCAN+rVV10": 1.72, "PBEsol": 1.55, "rev-vdW-DF2": 1.48}, {"member": "Ir", "note": "The surface reacts, and a lower structure may well have been missed.", "r²SCAN+rVV10": 1.3, "PBEsol": 1.14, "rev-vdW-DF2": 1.1}, {"member": "Rh", "note": "The cluster that the energies use lies wholly beneath the slab's top layer, so they say nothing of how the metal binds to this surface or wets it. In rev-vdW-DF2 a structure is from another search. The surface reacts, and a lower structure may well have been missed.", "r²SCAN+rVV10": 0.84, "PBEsol": 0.67, "rev-vdW-DF2": 0.63}, {"member": "Ru", "note": "The surface reacts, and a lower structure may well have been missed.", "r²SCAN+rVV10": 2.03, "PBEsol": 1.67, "rev-vdW-DF2": 1.79}, {"member": "W", "note": "The surface reacts, and a lower structure may well have been missed.", "r²SCAN+rVV10": 2.68, "PBEsol": 2.43, "rev-vdW-DF2": 2.33}], "agreement": {"margin": 0.04, "all methods": {"on_each_member's_sign": {"agree": 6, "disagree": 0}, "on_each_pair's_order": {"agree": 13, "disagree": 0, "too_close_to_tell": 2}}, "PBEsol against r²SCAN+rVV10": {"on_each_member's_sign": {"agree": 6, "disagree": 0}, "on_each_pair's_order": {"agree": 13, "disagree": 0, "too_close_to_tell": 2}, "mean_difference": -0.192, "mean_absolute_difference_as_percent_of_the_mean_size": 11.2, "mean_absolute_difference_in_changes_between_members_as_percent_of_their_mean_size": 16.4}, "rev-vdW-DF2 against r²SCAN+rVV10": {"on_each_member's_sign": {"agree": 6, "disagree": 0}, "on_each_pair's_order": {"agree": 14, "disagree": 0, "too_close_to_tell": 1}, "mean_difference": -0.213, "mean_absolute_difference_as_percent_of_the_mean_size": 12.5, "mean_absolute_difference_in_changes_between_members_as_percent_of_their_mean_size": 14.9}}}]}